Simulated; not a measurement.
{"material": "Ibam V₆Si₅(010) on I4/mmm Ba₄Sb₂O(001)", "family": "metals on semiconductors and insulators", "design": {"substrate": "Ba4Sb2O", "film": "V6Si5", "fit": 1}, "method": "One abrupt interface between two stoichiometric slabs in vacuum, at 0 K, with the film strained to the substrate. Indices are on the axes of each space group's standard setting. Each crystal was relaxed beforehand in r²SCAN+rVV10 in VASP. The learned potential PET-MAD ranked its faces and endings, and with D3 chose the arrangement, and but for magnetic metals and some other magnets set the film's thinning and inner displacements and each slab's far face, which DFT holds as they are. r²SCAN+rVV10 in our DFT code (PAW, 480 eV, dipole correction) relaxed up to 6 Å on each side of the interface, and the same atoms of each slab alone, for up to three pairs of endings. The values are those of the pair with the highest work of separation less the cost of its two cuts, which is the potential's less what the bare slabs gain in DFT. Band edges are those of the unstrained bulk crystals in HSE06, plus any spin–orbit shift from r²SCAN in VASP, lined up by the atoms' potentials in each slab's middle, and followed to the interface along any field there.", "check_against_measurements": {"summary": "The barriers were compared with published measurements on 249 pairs, whatever face was measured and with a pair's two barriers related by its measured gap, and were 0.45 eV off for electrons and 0.53 for holes (root mean square), with the largest misses on wide gaps. Their differences between two substrates under one metal beat predicting none, though for electrons only narrowly without the gaps of over 5 eV, but those between two metals on one substrate didn't: they were 0.44 eV off against 0.38, though 70% of those measured at 0.2 eV or more had the right sign. The works were compared with those of 62 pairs, mostly from liquid drops on ceramics or glass and then raised by 28% (the median by which the solid metals' calculated surface energies exceed their liquids' measured surface tensions), and were 0.76 J/m² too high on average, most of all on nitrides, SiC and diamond, and their differences were worse than predicting none (1.04 against 0.54 J/m²). The dipole is unchecked. Where two metals' barriers were calculated to differ by 0.65 eV or more, the measured difference was typically a third of that, so a ranking of metals is the calculation's, and may not hold in real contacts. The 25 electron barriers that were calculated at 0.6 eV or less, with 1.5 eV or more for holes, were 0.5 eV too low on average. About a fifth of the library was added after this comparison: most of its magnets, ordered alloys and semimetals, every crystal of over 24 atoms, and those with Pr, Nd or a noble gas. Eleven electron barriers with those metals, seven of them Cr's, were then 0.77 eV off, or 0.43 without Cr on BN, which was 2.2 eV too low. Three more were stopped unfinished.", "properties": {"electron barrier": {"bar": "missed, with an error in a change of substrate of 0.63 eV, against a bar of 0.40 and 1.31 for predicting no change", "least_change_taken_as_resolved": "0.65 eV"}, "hole barrier": {"bar": "missed, with an error in a change of substrate of 0.80 eV, against a bar of 0.40 and 1.71 for predicting no change", "least_change_taken_as_resolved": "0.8 eV"}}, "failed": {"a barrier's change between two metals on one substrate": "an error of 0.44 eV, against a bar of 0.40 and 0.38 for predicting no change", "work of separation": "an error in a change of 1.04 J/m², against a bar of 0.45 and 0.54 for predicting no change"}}, "known_limit": "Against measurements of liquid metals on crystals with a gap, this method's works of separation did worse than predicting no change. They are those of ideal, clean faces, and can be many times the measured ones, above all on diamond, SiC and nitrides. Our DFT code often warns that a k-mesh, which is shifted off Γ, lacks the crystal's symmetry. For 107 bulk crystals with that warning, the HSE06 gaps were within 0.1 eV of VASP's. Its effect on the slabs is untested.", "warnings": ["Nothing tests how far the two crystals would react in time, or whether this interface could be grown. Other faces, endings or oxygen contents can give very different values."], "substrate": {"formula": "Ba4Sb2O", "space_group": "I4/mmm", "lattice_lengths_A": [5.251, 5.251, 18.231], "face": "(001)", "cells_in_the_ending": 1, "outer_planes_before_relaxing": "Ba, Sb at 0.6 Å", "on_the_relaxed_bare_face": "each element's outermost atom lies at a depth of 0.0 Å for Ba, 0.5 Å for Sb and 2.6 Å for O", "hse06_gap_eV": 0.96, "r2scan_rvv10_gap_without_spin_orbit_coupling_eV": 0.91, "spin_orbit_coupling_included": true, "bare_ionisation_energy_eV": 3.48, "bare_electron_affinity_eV": 2.53}, "film": {"formula": "V6Si5", "space_group": "Ibam", "lattice_lengths_A": [7.438, 15.801, 4.793], "face": "(010)", "cells_in_the_ending": 1, "outer_planes_before_relaxing": "Si, V₂Si₂ at 1.0 Å, V₂ at 2.3 Å, V₂ at 3.0 Å (the cut goes through a plane of Si₂, and leaves it partly filled, with Si)", "on_the_relaxed_bare_face": "each element's outermost atom lies at a depth of 0.0 Å for Si and 0.6 Å for V", "note": "The lattice lengths are the unstrained crystal's, and the bare levels the strained film's.", "bare_work_function_eV": 4.81}, "fit": "3 cells of V₆Si₅(010) on 4 of Ba₄Sb₂O(001), with [100] along [1-10], in 110.3 Å² and 216 atoms; the film is strained by +3.3% and −0.2% in the plane and −0.6% along its normal", "values": {"electron_barrier_eV": 0.14, "hole_barrier_eV": 0.81, "work_of_separation_J_per_m2": 0.94, "shortest_distance_across_A": 2.9, "interface_dipole_eV": 2.14}, "standard_errors": {"work_of_separation_J_per_m2": 0.04, "electron_barrier_eV": 0.01, "hole_barrier_eV": 0.01, "interface_dipole_eV": 0.21, "shortest_distance_across_A": 0.07}, "definitions": {"electron_barrier_eV": "The substrate's conduction edge less the Fermi level.", "hole_barrier_eV": "The Fermi level less the substrate's valence edge.", "work_of_separation_J_per_m2": "The energy to part the interface into two relaxed slabs, with the film still strained.", "shortest_distance_across_A": "The shortest distance between an atom of the substrate and one of the film.", "interface_dipole_eV": "How far joining raises the film's levels against the substrate's, from where a common vacuum level puts them.", "standard_errors": "Rough allowances for tied endings, a field in a slab, charge in r²SCAN's bands or a semimetal's gap on the k-mesh. They aren't statistical, and leave out the method's own error."}, "search": ["the learned potential PET-MAD, with D3's dispersion, relaxed 30 placings of 3 pairs of endings, and has a work of separation of 1.05 J/m² for this one", "Ba₄Sb₂O ends, before relaxing and in one cell of its face, in Ba, Sb at 0.6 Å", "V₆Si₅ ends, before relaxing and in one cell of its face, in Si, V₂Si₂ at 1.0 Å, V₂ at 2.3 Å, V₂ at 3.0 Å (the cut goes through a plane of Si₂, and leaves it partly filled, with Si)"], "other_endings": ["in the same DFT with V₆Si₅ ending in V₂Si₂, V₂ at 1.3 Å, V₂ at 2.0 Å, Si₂ at 2.4 Å, which ranks 0.07 J/m² behind: electron barrier 0.16 eV, hole barrier 0.79 eV, dipole +1.73 eV and work of separation 0.85 J/m², with a bare work function of 4.41 eV for V₆Si₅ and V–Ba nearest across (its joined cell's furthest atom, of V, moved 0.73 Å)", "in the same DFT with V₆Si₅ ending in Si₂, V₂Si₂ at 1.0 Å, V₂ at 2.3 Å, V₂ at 3.0 Å, which ranks 0.15 J/m² behind: electron barrier 0.42 eV, hole barrier 0.53 eV, dipole +1.92 eV and work of separation 0.79 J/m², with a bare work function of 4.87 eV for V₆Si₅ and Si–Sb nearest across (its joined cell's furthest atom, of Ba, moved 0.44 Å)", "another pair of endings ties with the first, in this ranking or in the potential's alone, so its values could have come first"], "bonding": "shortest distance across 2.90 Å (V–Ba, the film's atom first); contacts within 1.17 times their covalent radii and 0.7 Å of both atoms' shortest: V–Ba 3.6 per nm² at 2.90–3.62 Å, Si–Ba 7.3 per nm² at 3.00–3.43 Å, V–Sb 3.6 per nm² at 3.07–3.29 Å", "structure": {"cell_A": [[5.251, 5.251, 0.0], [-10.503, 10.503, 0.0], [0.0, 0.0, 56.0]], "symbols": "Ba Sb Ba Ba O Sb Ba Ba Sb Ba Ba O Sb Ba Ba Sb Ba Ba O Sb Ba Ba Sb Ba Ba O Sb Ba Ba Sb Ba Ba O Sb Ba Ba Sb Ba Ba O Sb Ba Ba Sb Ba Ba O Sb Ba Ba Sb Ba Ba O Sb Ba Ba Sb Ba Ba O Sb Ba Ba Sb Ba Ba O Sb Ba Ba Sb Ba Ba O Sb Ba Ba Sb Ba Ba O Sb Ba Si Si Si V V V V V V Si Si Si Si V V V V V V Si Si Si Si Si Si V V V V V V Si Si Si Si V V V V V V Si Si Si Si Si Si V V V V V V Si Si Si Si V V V V V V Si Si Si Si Si Si V V V V V V Si Si Si Si V V V V V V Si Si Si Si Si Si V V V V V V Si Si Si Si V V V V V V Si Si Si Si Si Si V V V V V V Si Si Si Si V V V V V V Si Si Si", "substrate_atoms": 84, "positions_from_the_learned_potential_A": [[-5.25, 5.25, 7.41], [-2.62, 7.88, 7.98], [-2.63, 5.25, 10.39], [-5.25, 7.88, 10.4], [-5.25, 5.25, 10.04], [-2.63, 7.88, 13.03], [-5.25, 5.25, 13.63], [-2.63, 7.88, 16.53], [-0.0, 10.5, 17.13], [-5.25, 7.88, 19.64], [-2.63, 5.25, 19.64], [-2.63, 7.88, 19.64], [-5.25, 5.25, 22.15], [-2.63, 7.88, 22.75], [-0.0, 10.5, 25.64], [-2.63, 7.88, 26.24], [-2.59, 5.29, 28.66], [-5.23, 7.89, 28.85], [-5.23, 5.29, 28.79], [-2.36, 7.88, 31.41], [-4.94, 5.29, 31.72], [-5.25, 10.51, 7.41], [-7.88, 7.88, 7.98], [-2.63, 10.5, 10.39], [-5.25, 13.13, 10.4], [-5.25, 10.5, 10.04], [-7.88, 7.88, 13.03], [-5.25, 10.5, 13.63], [-2.63, 13.13, 16.53], [-5.25, 10.5, 17.13], [-5.25, 13.13, 19.64], [-2.63, 10.5, 19.64], [-2.63, 13.13, 19.64], [-5.25, 10.5, 22.15], [-7.88, 7.88, 22.75], [-5.25, 10.5, 25.64], [-2.63, 13.13, 26.24], [-2.6, 10.51, 28.89], [-5.26, 13.09, 28.66], [-5.26, 10.49, 28.89], [-2.85, 13.26, 31.42], [-5.37, 10.58, 31.71], [-0.0, 0.0, 7.41], [-7.88, 13.13, 7.98], [-7.88, 10.5, 10.39], [0.0, 2.63, 10.4], [-10.5, 10.5, 10.04], [2.63, 2.63, 13.03], [0.0, 0.0, 13.63], [-7.88, 13.13, 16.53], [-5.25, 15.75, 17.13], [0.0, 2.63, 19.64], [-7.88, 10.5, 19.64], [2.63, 2.63, 19.64], [0.0, 0.0, 22.15], [2.63, 2.63, 22.75], [-5.25, 15.75, 25.64], [2.63, 2.63, 26.24], [-7.9, 10.5, 28.73], [-0.02, 2.61, 28.61], [-5.27, 15.72, 28.53], [2.43, 2.6, 31.35], [5.06, 5.2, 31.43], [-0.0, 5.25, 7.41], [-2.62, 2.63, 7.98], [2.62, 5.25, 10.39], [0.0, 7.88, 10.4], [0.01, 5.25, 10.04], [-2.63, 2.63, 13.03], [0.0, 5.25, 13.63], [2.63, 7.88, 16.53], [-0.0, 5.25, 17.13], [0.0, 7.88, 19.64], [2.63, 5.25, 19.64], [2.63, 7.88, 19.64], [0.0, 5.25, 22.15], [-2.63, 2.63, 22.75], [-0.0, 5.25, 25.64], [2.63, 7.88, 26.24], [2.6, 5.25, 28.6], [0.04, 7.92, 28.73], [0.01, 5.25, 28.51], [-2.52, 2.56, 31.22], [0.04, 5.15, 31.46], [-3.56, 6.33, 48.59], [-0.82, 7.63, 48.16], [-1.05, 10.28, 48.16], [-3.92, 3.95, 47.97], [-3.2, 8.71, 47.97], [-5.1, 6.63, 46.61], [-2.02, 6.02, 46.61], [-0.93, 8.95, 46.06], [-2.68, 10.7, 46.21], [-3.35, 8.29, 45.64], [-3.76, 4.37, 45.64], [-1.08, 7.02, 44.51], [-0.78, 10.88, 44.51], [-3.56, 6.33, 44.14], [-5.31, 8.08, 44.12], [0.54, 8.67, 43.39], [-2.4, 9.24, 43.39], [-5.73, 5.9, 42.17], [-4.88, 10.26, 42.17], [-3.95, 7.66, 42.16], [-3.16, 5.0, 42.16], [-2.68, 10.71, 41.15], [-0.93, 8.96, 41.15], [-4.91, 6.75, 40.14], [-5.7, 9.41, 40.14], [-3.13, 8.51, 40.13], [-3.98, 4.15, 40.13], [-0.66, 7.47, 38.94], [-1.22, 10.42, 38.97], [-5.31, 8.08, 38.19], [-3.54, 6.32, 38.19], [0.94, 9.13, 37.82], [-2.84, 8.78, 37.82], [-5.54, 6.12, 36.77], [-5.1, 10.04, 36.75], [-2.69, 10.7, 36.26], [-0.99, 8.96, 36.15], [-3.77, 7.81, 35.74], [-3.43, 4.87, 35.72], [-4.88, 10.35, 34.45], [-0.52, 10.96, 34.51], [0.55, 8.48, 34.2], [-2.56, 9.4, 34.08], [-5.34, 8.01, 33.79], [-7.06, 9.83, 48.59], [-4.32, 11.13, 48.16], [-4.55, 13.78, 48.16], [-7.43, 7.45, 47.97], [-6.7, 12.21, 47.97], [-8.6, 10.14, 46.61], [-5.52, 9.53, 46.61], [-4.43, 12.45, 46.06], [-6.18, 14.2, 46.21], [-6.85, 11.79, 45.64], [-7.26, 7.87, 45.64], [-4.58, 10.52, 44.51], [-4.28, 14.39, 44.51], [-7.06, 9.83, 44.14], [-8.81, 11.58, 44.12], [-2.96, 12.17, 43.39], [-5.9, 12.74, 43.39], [-9.23, 9.41, 42.17], [2.12, 3.26, 42.17], [-7.46, 11.16, 42.16], [-6.66, 8.5, 42.16], [-6.18, 14.21, 41.15], [-4.43, 12.46, 41.15], [-8.41, 10.25, 40.14], [1.3, 2.41, 40.14], [-6.63, 12.01, 40.13], [-7.48, 7.66, 40.13], [-4.15, 10.99, 38.96], [-4.71, 13.94, 38.94], [-8.79, 11.59, 38.16], [-7.07, 9.83, 38.19], [-2.52, 12.62, 37.83], [-6.31, 12.27, 37.8], [-9.0, 9.66, 36.62], [1.92, 3.03, 36.62], [-6.15, 14.18, 36.27], [-4.37, 12.45, 36.15], [-7.19, 11.31, 35.67], [-6.88, 8.35, 35.73], [2.21, 3.45, 34.25], [-9.04, 9.24, 34.22], [-2.83, 12.0, 34.06], [-5.85, 12.91, 34.13], [-8.61, 11.58, 33.69], [-0.06, 2.83, 48.59], [2.68, 4.13, 48.16], [2.45, 6.78, 48.16], [-0.42, 0.45, 47.97], [0.3, 5.21, 47.97], [-1.6, 3.13, 46.61], [1.48, 2.52, 46.61], [2.57, 5.45, 46.06], [0.82, 7.2, 46.21], [0.15, 4.79, 45.64], [-0.26, 0.87, 45.64], [2.43, 3.52, 44.51], [2.72, 7.38, 44.51], [-0.06, 2.83, 44.14], [-1.81, 4.58, 44.12], [4.04, 5.17, 43.39], [1.1, 5.74, 43.39], [-2.23, 2.4, 42.17], [-1.38, 6.76, 42.17], [-0.45, 4.16, 42.16], [0.34, 1.5, 42.16], [0.82, 7.21, 41.15], [2.57, 5.46, 41.15], [-1.41, 3.25, 40.14], [-2.2, 5.91, 40.14], [0.37, 5.01, 40.13], [-0.48, 0.65, 40.13], [2.85, 3.99, 38.92], [2.31, 6.91, 38.92], [-1.82, 4.56, 38.14], [-0.06, 2.83, 38.15], [4.51, 5.64, 37.78], [0.65, 5.27, 37.8], [-2.0, 2.61, 36.58], [-1.62, 6.52, 36.62], [0.8, 7.21, 36.3], [2.56, 5.44, 36.21], [-0.27, 4.28, 35.66], [0.23, 1.38, 35.62], [-1.51, 6.93, 34.2], [2.93, 7.51, 34.14], [4.11, 5.08, 34.29], [0.98, 5.89, 34.26], [-1.96, 4.61, 33.83]], "relaxed_positions_A": [[-5.25, 5.25, 7.41], [-2.62, 7.88, 7.98], [-2.63, 5.25, 10.39], [-5.25, 7.88, 10.4], [-5.25, 5.25, 10.04], [-2.63, 7.88, 13.03], [-5.25, 5.25, 13.63], [-2.63, 7.88, 16.53], [0.0, 10.5, 17.13], [-5.25, 7.88, 19.64], [-2.63, 5.25, 19.64], [-2.63, 7.88, 19.64], [-5.25, 5.25, 22.15], [-2.63, 7.88, 22.75], [0.0, 10.5, 25.64], [-2.63, 7.88, 26.24], [-2.61, 5.28, 28.65], [-5.24, 7.9, 28.84], [-5.24, 5.3, 28.6], [-2.41, 7.89, 31.39], [-5.03, 5.29, 31.73], [-5.25, 10.51, 7.41], [-7.88, 7.88, 7.98], [-2.63, 10.5, 10.39], [-5.25, 13.13, 10.4], [-5.25, 10.5, 10.04], [-7.88, 7.88, 13.03], [-5.25, 10.5, 13.63], [-2.63, 13.13, 16.53], [-5.25, 10.5, 17.13], [-5.25, 13.13, 19.64], [-2.63, 10.5, 19.64], [-2.63, 13.13, 19.64], [-5.25, 10.5, 22.15], [-7.88, 7.88, 22.75], [-5.25, 10.5, 25.64], [-2.63, 13.13, 26.24], [-2.62, 10.52, 28.81], [-5.28, 13.12, 28.67], [-5.27, 10.5, 28.67], [-2.83, 13.24, 31.37], [-5.42, 10.61, 31.7], [-0.0, 0.0, 7.41], [-7.88, 13.13, 7.98], [-7.88, 10.5, 10.39], [0.0, 2.63, 10.4], [-10.5, 10.5, 10.04], [2.63, 2.63, 13.03], [0.0, 0.0, 13.63], [-7.88, 13.13, 16.53], [-5.25, 15.75, 17.13], [0.0, 2.63, 19.64], [-7.88, 10.5, 19.64], [2.63, 2.63, 19.64], [0.0, 0.0, 22.15], [2.63, 2.63, 22.75], [-5.25, 15.75, 25.64], [2.63, 2.63, 26.24], [-7.91, 10.5, 28.68], [-0.01, 2.64, 28.59], [-5.27, 15.75, 28.41], [2.48, 2.67, 31.27], [5.13, 5.35, 31.45], [-0.0, 5.25, 7.41], [-2.62, 2.63, 7.98], [2.62, 5.25, 10.39], [0.0, 7.88, 10.4], [0.01, 5.25, 10.04], [-2.63, 2.63, 13.03], [0.0, 5.25, 13.63], [2.63, 7.88, 16.53], [0.0, 5.25, 17.13], [0.0, 7.88, 19.64], [2.63, 5.25, 19.64], [2.63, 7.88, 19.64], [0.0, 5.25, 22.15], [-2.63, 2.63, 22.75], [0.0, 5.25, 25.64], [2.63, 7.88, 26.24], [2.61, 5.26, 28.61], [0.03, 7.92, 28.7], [0.01, 5.28, 28.4], [-2.54, 2.64, 31.23], [0.05, 5.19, 31.47], [-3.54, 6.29, 48.64], [-0.81, 7.59, 48.21], [-1.03, 10.24, 48.21], [-3.91, 3.91, 48.02], [-3.19, 8.67, 48.02], [-5.09, 6.59, 46.66], [-2.0, 5.98, 46.65], [-0.92, 8.91, 46.1], [-2.67, 10.66, 46.25], [-3.34, 8.25, 45.68], [-3.75, 4.33, 45.68], [-1.06, 6.98, 44.55], [-0.77, 10.84, 44.55], [-3.54, 6.29, 44.18], [-5.3, 8.04, 44.17], [0.55, 8.63, 43.43], [-2.39, 9.2, 43.44], [-5.72, 5.86, 42.22], [-4.87, 10.22, 42.22], [-3.94, 7.62, 42.21], [-3.15, 4.96, 42.2], [-2.67, 10.67, 41.2], [-0.92, 8.92, 41.2], [-4.9, 6.71, 40.19], [-5.69, 9.37, 40.19], [-3.12, 8.47, 40.18], [-3.97, 4.11, 40.18], [-0.65, 7.42, 38.93], [-1.2, 10.38, 38.99], [-5.3, 8.04, 38.24], [-3.53, 6.29, 38.22], [0.94, 9.1, 37.85], [-2.82, 8.74, 37.85], [-5.52, 6.1, 36.8], [-5.08, 9.99, 36.79], [-2.67, 10.66, 36.29], [-0.97, 8.92, 36.19], [-3.73, 7.69, 35.74], [-3.46, 4.83, 35.71], [-4.84, 10.42, 34.54], [-0.51, 10.88, 34.56], [0.56, 8.4, 34.18], [-2.59, 9.35, 34.08], [-5.28, 8.0, 33.82], [-7.04, 9.79, 48.64], [-4.31, 11.09, 48.21], [-4.54, 13.74, 48.21], [-7.41, 7.41, 48.02], [-6.69, 12.17, 48.02], [-8.59, 10.1, 46.66], [-5.51, 9.49, 46.65], [-4.42, 12.41, 46.1], [-6.17, 14.16, 46.25], [-6.84, 11.75, 45.68], [-7.25, 7.83, 45.68], [-4.56, 10.48, 44.55], [-4.27, 14.35, 44.55], [-7.05, 9.79, 44.18], [-8.8, 11.54, 44.17], [-2.95, 12.13, 43.43], [-5.89, 12.7, 43.44], [-9.22, 9.37, 42.22], [2.13, 3.22, 42.22], [-7.44, 11.12, 42.21], [-6.65, 8.46, 42.2], [-6.17, 14.17, 41.2], [-4.42, 12.42, 41.2], [-8.4, 10.21, 40.19], [1.31, 2.37, 40.19], [-6.62, 11.97, 40.18], [-7.47, 7.62, 40.18], [-4.14, 10.96, 38.99], [-4.69, 13.91, 38.92], [-8.79, 11.56, 38.2], [-7.06, 9.8, 38.22], [-2.52, 12.6, 37.84], [-6.29, 12.22, 37.84], [-8.98, 9.63, 36.66], [1.92, 3.0, 36.64], [-6.14, 14.15, 36.33], [-4.36, 12.41, 36.18], [-7.14, 11.27, 35.68], [-6.86, 8.37, 35.72], [2.15, 3.5, 34.28], [-9.03, 9.21, 34.27], [-2.78, 11.97, 34.06], [-5.87, 12.93, 34.15], [-8.62, 11.58, 33.77], [-0.04, 2.79, 48.64], [2.69, 4.09, 48.21], [2.47, 6.74, 48.21], [-0.41, 0.41, 48.02], [0.31, 5.17, 48.02], [-1.58, 3.09, 46.66], [1.5, 2.48, 46.65], [2.58, 5.41, 46.1], [0.83, 7.16, 46.25], [0.16, 4.75, 45.68], [-0.25, 0.83, 45.68], [2.44, 3.48, 44.55], [2.73, 7.34, 44.55], [-0.04, 2.79, 44.18], [-1.79, 4.54, 44.17], [4.05, 5.13, 43.43], [1.11, 5.7, 43.44], [-2.22, 2.36, 42.22], [-1.37, 6.72, 42.22], [-0.44, 4.12, 42.21], [0.35, 1.46, 42.2], [0.83, 7.17, 41.2], [2.58, 5.42, 41.2], [-1.4, 3.21, 40.19], [-2.19, 5.87, 40.19], [0.38, 4.97, 40.18], [-0.47, 0.61, 40.18], [2.85, 3.94, 38.93], [2.32, 6.89, 38.94], [-1.8, 4.52, 38.2], [-0.05, 2.79, 38.19], [4.49, 5.61, 37.83], [0.68, 5.22, 37.83], [-2.0, 2.58, 36.62], [-1.6, 6.45, 36.65], [0.81, 7.18, 36.33], [2.58, 5.41, 36.21], [-0.26, 4.23, 35.69], [0.21, 1.35, 35.69], [-1.55, 6.87, 34.24], [3.01, 7.33, 34.23], [4.21, 4.97, 34.28], [0.94, 5.88, 34.26], [-1.96, 4.5, 33.82]], "largest_force_eV_per_A": 0.069}, "run_times": ["structure search with the learned potential PET-MAD and D3 (216 atoms): 433 s on 16 vCPUs (AMD EPYC).", "r²SCAN+rVV10 potentials and edges of a bulk crystal in our DFT code (7 atoms): 7 s on 16 vCPUs (AMD EPYC).", "HSE06 band edges of a bulk crystal in our DFT code (7 atoms): 7 s on 16 vCPUs (AMD EPYC).", "r²SCAN+rVV10 relaxation of a slab in our DFT code, 7 runs (84 to 216 atoms): 146 to 1,549 s each on 16 vCPUs (Intel Xeon).", "r²SCAN+rVV10 single point of a slab in our DFT code, 3 runs (216 atoms): 246 to 368 s each on 60 vCPUs (AMD EPYC, Intel Xeon).", "r²SCAN+rVV10 single point of a slab in our DFT code, 4 runs (84 to 132 atoms): 133 to 201 s each on 16 vCPUs (Intel Xeon)."]}